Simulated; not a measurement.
{"material": "Pna2₁ BiInO₃(010) on Pbam PbZrO₃(100)", "family": "junctions of semiconductors and insulators", "design": {"substrate": "PbZrO3", "film": "BiInO3", "fit": 1}, "method": "One abrupt interface between two stoichiometric slabs in vacuum, at 0 K, with the film strained to the substrate. Indices are on the axes of each space group's standard setting. Each crystal was relaxed beforehand in r²SCAN+rVV10 in VASP. The learned potential PET-MAD ranked its faces and endings, and with D3 chose the arrangement, and but for magnetic metals and some other magnets set the film's thinning and inner displacements and each slab's far face, which DFT holds as they are. r²SCAN+rVV10 in our DFT code (PAW, 480 eV, dipole correction) relaxed up to 6 Å on each side of the interface, and the same atoms of each slab alone, for up to three pairs of endings. The values are those of the pair with the highest work of separation less the cost of its two cuts, which is the potential's less what the bare slabs gain in DFT. Band edges are those of the unstrained bulk crystals in HSE06, plus any spin–orbit shift, lined up by the atoms' potentials in each slab's middle, and followed to the interface along any field there. The spin–orbit shifts of PbZrO₃ and BiInO₃ are HSE06's own, on that build. They're how far the whole zone's edges move, against the mean potential, when the coupling is turned on.", "check_against_measurements": {"summary": "The valence offsets were compared with published measurements on 103 pairs, whatever face was measured, and the conduction offsets on 40, many of them derived from measured gaps. They were 0.91 and 0.93 eV off (root mean square). Half of the valence offsets were within 0.38 eV, but 19 missed by over 1 eV, and the worst by 3.9 eV. Sorted afterwards, those with a face that is said to be made neutral by a partly filled plane, or with a warning of a field, did no better than predicting no change, and those with a gap of over 6 eV were about 1.2 eV off. The work and the dipole are unchecked. About a fifth of the library was added after this comparison: most of its magnets, ordered alloys and semimetals, every crystal of over 24 atoms, and those with Pr, Nd or a noble gas.", "properties": {"valence offset": {"bar": "missed, with a mean error in a change of 0.92 eV, against a bar of 0.35 and 1.76 for predicting no change", "least_change_taken_as_resolved": "0.95 eV"}, "conduction offset": {"bar": "missed, with a mean error in a change of 0.70 eV, against a bar of 0.35 and 1.42 for predicting no change", "least_change_taken_as_resolved": "0.95 eV"}}}, "warnings": ["Only those faces of PbZrO₃ that have small cells were tried, so it may have one of lower energy.", "Nothing tests how far the two crystals would react in time, or whether this interface could be grown. Other faces, endings or oxygen contents can give very different values."], "caution": "Some of these results are doubtful; see the notes after them.", "substrate": {"formula": "PbZrO3", "space_group": "Pbam", "lattice_lengths_A": [5.88, 11.804, 8.193], "face": "(100)", "cells_in_the_ending": 1, "outer_planes_before_relaxing": "O₂, Pb₂Zr₂ at 0.4 Å, O₆ at 1.7 Å, O₂ at 1.9 Å (the cut goes through a plane of Pb₃Zr₄O₃, and leaves it partly filled, with Pb₂Zr₂O)", "on_the_relaxed_bare_face": "each element's outermost atom lies at a depth of 0.0 Å for O, 0.6 Å for Zr and 0.8 Å for Pb", "hse06_gap_eV": 3.46, "r2scan_rvv10_gap_without_spin_orbit_coupling_eV": 3.12, "spin_orbit_coupling_included": true, "bare_ionisation_energy_eV": 5.63, "bare_electron_affinity_eV": 2.17}, "film": {"formula": "BiInO3", "space_group": "Pna2_1", "lattice_lengths_A": [5.972, 5.618, 8.322], "face": "(010)", "cells_in_the_ending": 1, "outer_planes_before_relaxing": "O₂, O at 0.5 Å, Bi₂In₂ at 1.1 Å, O₂ at 1.9 Å", "on_the_relaxed_bare_face": "each element's outermost atom lies at a depth of 0.0 Å for O, 0.4 Å for Bi and 1.1 Å for In", "note": "The lattice lengths are the unstrained crystal's, and the bare levels the strained film's.", "hse06_gap_eV": 3.68, "r2scan_rvv10_gap_without_spin_orbit_coupling_eV": 3.42, "spin_orbit_coupling_included": true, "bare_ionisation_energy_eV": 6.33, "bare_electron_affinity_eV": 2.65}, "fit": "2 cells of BiInO₃(010) on 1 of PbZrO₃(100), with [001] along [001], in 96.7 Å² and 280 atoms; the film is strained by −1.2% and −1.6% in the plane and +1.2% along its normal", "values": {"valence_offset_eV": -1.18, "conduction_offset_eV": -0.96, "work_of_separation_J_per_m2": 0.86, "shortest_distance_across_A": 2.13, "interface_dipole_eV": -0.48, "alignment": "staggered (type II), with the lower conduction edge in BiInO₃ and the higher valence edge in PbZrO₃"}, "standard_errors": {}, "definitions": {"valence_offset_eV": "The film's valence edge less the substrate's.", "conduction_offset_eV": "The film's conduction edge less the substrate's.", "work_of_separation_J_per_m2": "The energy to part the interface into two relaxed slabs, with the film still strained.", "shortest_distance_across_A": "The shortest distance between an atom of the substrate and one of the film.", "interface_dipole_eV": "How far joining raises the film's levels against the substrate's, from where a common vacuum level puts them."}, "search": ["the learned potential PET-MAD, with D3's dispersion, relaxed 32 placings of 2 pairs of endings, and has a work of separation of 0.93 J/m² for this one", "PbZrO₃ ends, before relaxing and in one cell of its face, in O₂, Pb₂Zr₂ at 0.4 Å, O₆ at 1.7 Å, O₂ at 1.9 Å (the cut goes through a plane of Pb₃Zr₄O₃, and leaves it partly filled, with Pb₂Zr₂O)", "BiInO₃ ends, before relaxing and in one cell of its face, in O₂, O at 0.5 Å, Bi₂In₂ at 1.1 Å, O₂ at 1.9 Å"], "other_endings": ["in the same DFT with PbZrO₃ ending in PbO₂, PbZr₂ at 0.4 Å, O₆ at 1.7 Å, O₂ at 1.9 Å (the cut goes through a plane of Pb₂Zr₄O₂, and leaves it partly filled, with PbZr₂O₂), which ranks 0.06 J/m² behind: valence offset −1.04 eV, conduction offset −0.82 eV, dipole −0.25 eV and work of separation 0.79 J/m², with a bare ionisation energy of 5.53 eV for PbZrO₃ and In–O nearest across (its joined cell's furthest atom, of O, moved 0.80 Å)"], "bonding": "shortest distance across 2.13 Å (Bi–O, the film's atom first); contacts within 1.17 times their covalent radii and 0.7 Å of both atoms' shortest: Bi–O 1.0 per nm² at 2.13 Å, O–Zr 2.1 per nm² at 2.15–2.16 Å", "structure": {"cell_A": [[8.193, 0.0, 0.0], [0.0, 11.804, 0.0], [0.0, 0.0, 56.0]], "symbols": "O O Zr Zr Pb Pb O O O O O O O O O Pb Pb O Zr Zr Zr Zr O Pb Pb O O O O O O O O O O Pb Pb O Zr Zr Zr Zr O Pb Pb O O O O O O O O O O Pb Pb O Zr Zr Zr Zr O Pb Pb O O O O O O O O O O Pb Pb O Zr Zr Zr Zr O Pb Pb O O O O O O O O O O Pb Pb O Zr Zr Zr Zr O Pb Pb O O O O O O O O O O Pb Pb O Zr Zr Zr Zr O Pb Pb O O O O O O O O O Pb Pb Zr Zr O O O O O Bi In In Bi O O O O O O Bi In In Bi O O O O O O Bi In In Bi O O O O O O Bi In In Bi O O O O O O Bi In In Bi O O O O O O Bi In In Bi O O O O O O Bi In In Bi O O O O O O Bi In In Bi O O O O O O Bi In In Bi O O O O O O Bi In In Bi O O O O O O Bi In In Bi O O O O O O Bi In In Bi O O O O O O Bi In In Bi O O O O O O Bi In In Bi O O O", "substrate_atoms": 140, "positions_from_the_learned_potential_A": [[0.01, 1.43, 7.2], [4.1, 1.38, 7.26], [2.07, 1.3, 7.81], [6.13, 1.26, 7.8], [8.16, 4.05, 7.96], [4.18, 4.57, 8.02], [1.9, 2.95, 8.83], [6.3, 2.93, 8.78], [5.84, 5.67, 8.98], [2.52, 5.72, 9.0], [6.1, 11.78, 9.18], [2.06, 11.71, 9.09], [6.6, 8.8, 9.28], [1.73, 8.58, 9.51], [0.02, 4.57, 10.18], [3.66, 7.38, 10.15], [8.13, 7.49, 8.66], [4.12, 3.99, 10.4], [6.16, 10.19, 10.56], [1.99, 10.26, 10.58], [6.13, 4.52, 10.65], [2.07, 4.44, 10.62], [4.07, 9.98, 10.74], [8.17, 1.46, 10.9], [4.15, 1.39, 10.94], [8.19, 10.74, 11.01], [6.38, 2.8, 11.84], [1.81, 2.85, 11.9], [2.43, 0.03, 12.05], [5.75, 0.02, 12.07], [2.3, 5.98, 11.94], [5.98, 5.85, 12.11], [1.86, 9.05, 12.35], [6.35, 9.03, 12.31], [0.0, 1.11, 13.24], [4.1, 10.35, 13.25], [0.0, 10.28, 13.29], [4.1, 1.86, 13.38], [2.05, 7.37, 13.48], [6.14, 7.37, 13.48], [2.05, 1.47, 13.58], [6.14, 1.47, 13.58], [4.1, 7.76, 13.68], [0.0, 4.38, 13.77], [4.1, 4.45, 13.81], [0.0, 7.01, 13.82], [1.79, 3.09, 14.82], [6.41, 3.09, 14.82], [5.75, 5.9, 15.0], [2.44, 5.9, 15.0], [5.96, 0.0, 15.0], [2.23, 0.0, 15.0], [6.41, 8.72, 15.18], [1.79, 8.72, 15.18], [0.0, 4.79, 16.18], [4.1, 7.35, 16.19], [0.0, 7.42, 16.23], [4.1, 4.04, 16.32], [6.14, 10.34, 16.42], [2.05, 10.34, 16.42], [6.14, 4.43, 16.52], [2.05, 4.43, 16.52], [4.1, 9.95, 16.62], [0.0, 1.52, 16.71], [4.1, 1.45, 16.75], [0.0, 10.69, 16.77], [6.41, 2.82, 17.76], [1.79, 2.82, 17.76], [2.44, 0.0, 17.94], [5.75, 0.0, 17.94], [2.23, 5.9, 17.94], [5.96, 5.9, 17.94], [1.79, 8.99, 18.12], [6.41, 8.99, 18.12], [0.0, 1.11, 19.12], [4.1, 10.35, 19.13], [0.0, 10.28, 19.17], [4.1, 1.86, 19.26], [2.05, 7.37, 19.36], [6.14, 7.37, 19.36], [2.05, 1.47, 19.46], [6.14, 1.47, 19.46], [4.1, 7.76, 19.56], [0.0, 4.38, 19.65], [4.1, 4.45, 19.69], [0.0, 7.01, 19.71], [1.79, 3.09, 20.7], [6.41, 3.09, 20.7], [5.75, 5.9, 20.88], [2.44, 5.9, 20.88], [5.96, 0.0, 20.88], [2.23, 0.0, 20.88], [6.41, 8.72, 21.06], [1.79, 8.72, 21.06], [0.0, 4.79, 22.06], [4.1, 7.35, 22.07], [0.0, 7.42, 22.11], [4.1, 4.04, 22.2], [6.14, 10.34, 22.3], [2.05, 10.34, 22.3], [6.14, 4.43, 22.4], [2.05, 4.43, 22.4], [4.1, 9.95, 22.5], [0.01, 1.51, 22.64], [4.11, 1.45, 22.72], [0.0, 10.7, 22.59], [6.37, 2.81, 23.62], [1.78, 2.86, 23.68], [2.4, 11.8, 23.81], [5.79, 11.78, 23.83], [2.23, 5.95, 23.76], [5.93, 5.86, 23.86], [1.76, 9.02, 24.0], [6.47, 8.98, 23.96], [8.19, 1.18, 24.96], [4.06, 10.38, 24.93], [0.01, 10.31, 24.97], [4.1, 1.76, 25.14], [2.13, 7.34, 25.21], [6.1, 7.37, 25.23], [2.04, 1.56, 25.43], [6.16, 1.53, 25.41], [4.11, 7.9, 25.17], [0.05, 4.23, 25.69], [4.32, 4.42, 25.74], [0.02, 7.06, 25.58], [1.7, 3.05, 26.63], [6.35, 3.16, 26.5], [5.6, 6.07, 26.8], [2.63, 6.04, 26.73], [6.13, 0.04, 26.84], [2.08, 11.79, 26.78], [6.48, 8.73, 26.96], [1.78, 8.69, 27.01], [4.04, 6.97, 28.08], [0.02, 7.46, 27.8], [6.08, 10.36, 28.04], [2.13, 10.38, 28.05], [4.11, 9.93, 28.21], [0.02, 9.96, 28.73], [6.71, 8.27, 48.8], [1.7, 8.57, 48.67], [4.07, 7.03, 48.35], [3.76, 9.24, 48.11], [6.08, 0.76, 47.74], [2.03, 6.73, 47.7], [8.03, 9.7, 48.15], [0.05, 0.44, 47.1], [5.83, 10.57, 47.09], [2.67, 10.84, 46.86], [2.92, 8.15, 46.22], [6.02, 7.64, 45.81], [0.07, 9.37, 45.97], [8.06, 7.08, 45.03], [2.05, 9.75, 45.12], [6.18, 9.7, 45.18], [4.02, 0.52, 45.06], [4.21, 10.05, 44.39], [1.94, 11.72, 44.19], [6.83, 11.42, 43.99], [6.83, 8.54, 43.38], [1.98, 8.78, 43.18], [4.2, 7.07, 42.94], [3.94, 9.4, 42.27], [6.19, 0.9, 42.27], [2.09, 6.79, 42.27], [8.04, 10.08, 42.26], [0.1, 0.63, 41.61], [6.07, 10.72, 41.36], [2.72, 10.95, 41.15], [2.72, 8.0, 40.54], [6.07, 7.77, 40.34], [0.1, 9.49, 40.09], [8.04, 7.13, 39.43], [2.09, 9.74, 39.42], [6.19, 9.76, 39.43], [3.94, 0.55, 39.42], [4.2, 10.02, 38.76], [1.98, 11.74, 38.52], [6.83, 11.48, 38.31], [6.83, 8.54, 37.7], [1.98, 8.78, 37.49], [4.2, 7.07, 37.25], [3.94, 9.4, 36.59], [6.19, 0.9, 36.58], [2.09, 6.79, 36.59], [8.04, 10.08, 36.57], [0.1, 0.63, 35.92], [6.07, 10.72, 35.67], [2.72, 10.95, 35.47], [2.75, 8.05, 34.86], [6.05, 7.88, 34.72], [0.11, 9.51, 34.37], [8.07, 7.12, 33.82], [2.09, 9.73, 33.7], [6.2, 9.74, 33.71], [3.96, 0.56, 33.81], [4.17, 10.02, 33.02], [1.94, 11.76, 32.94], [6.71, 11.59, 32.81], [6.74, 8.61, 31.83], [1.93, 8.72, 31.67], [4.2, 7.21, 31.71], [3.97, 9.47, 30.94], [6.15, 0.94, 31.12], [2.06, 6.66, 31.16], [8.15, 10.32, 30.85], [0.01, 0.8, 30.52], [6.01, 10.92, 30.09], [2.36, 11.01, 30.07], [6.71, 2.37, 48.8], [1.7, 2.67, 48.67], [4.07, 1.13, 48.35], [3.76, 3.34, 48.11], [6.08, 6.66, 47.74], [2.03, 0.83, 47.7], [8.03, 3.8, 48.15], [0.05, 6.34, 47.1], [5.83, 4.67, 47.09], [2.67, 4.94, 46.86], [2.92, 2.25, 46.22], [6.02, 1.74, 45.81], [0.07, 3.46, 45.97], [8.06, 1.18, 45.03], [2.05, 3.85, 45.12], [6.18, 3.8, 45.18], [4.02, 6.42, 45.06], [4.21, 4.15, 44.39], [1.94, 5.81, 44.19], [6.83, 5.52, 43.99], [6.83, 2.63, 43.38], [1.98, 2.88, 43.18], [4.2, 1.16, 42.94], [3.94, 3.5, 42.27], [6.19, 6.8, 42.27], [2.09, 0.89, 42.27], [8.04, 4.18, 42.26], [0.1, 6.54, 41.61], [6.07, 4.82, 41.36], [2.72, 5.05, 41.15], [2.72, 2.1, 40.54], [6.07, 1.87, 40.34], [0.1, 3.58, 40.09], [8.04, 1.23, 39.43], [2.09, 3.84, 39.42], [6.19, 3.85, 39.43], [3.94, 6.45, 39.42], [4.2, 4.12, 38.76], [1.98, 5.83, 38.52], [6.83, 5.58, 38.31], [6.83, 2.63, 37.7], [1.98, 2.88, 37.49], [4.2, 1.16, 37.25], [3.94, 3.5, 36.59], [6.19, 6.8, 36.58], [2.09, 0.89, 36.59], [8.04, 4.18, 36.57], [0.1, 6.54, 35.92], [6.07, 4.82, 35.67], [2.72, 5.05, 35.47], [2.7, 2.13, 34.78], [6.05, 1.92, 34.64], [0.11, 3.58, 34.38], [8.09, 1.25, 33.83], [2.09, 3.86, 33.61], [6.17, 3.85, 33.7], [4.04, 6.48, 33.86], [4.17, 4.15, 32.78], [1.98, 5.91, 33.09], [6.56, 5.77, 33.03], [6.75, 2.9, 31.79], [1.65, 3.1, 31.57], [4.12, 1.24, 31.63], [4.13, 3.83, 30.58], [6.25, 6.69, 31.18], [2.03, 1.03, 31.09], [8.01, 3.87, 30.3], [0.1, 5.96, 30.77], [5.89, 4.97, 30.08], [2.93, 5.37, 29.83]], "relaxed_positions_A": [[0.01, 1.43, 7.2], [4.1, 1.38, 7.26], [2.07, 1.3, 7.81], [6.13, 1.26, 7.8], [8.16, 4.05, 7.96], [4.18, 4.57, 8.02], [1.9, 2.95, 8.83], [6.3, 2.93, 8.78], [5.84, 5.67, 8.98], [2.52, 5.72, 9.0], [6.1, 11.78, 9.18], [2.06, 11.71, 9.09], [6.6, 8.8, 9.28], [1.73, 8.58, 9.51], [0.02, 4.57, 10.18], [3.66, 7.38, 10.15], [8.13, 7.49, 8.66], [4.12, 3.99, 10.4], [6.16, 10.19, 10.56], [1.99, 10.26, 10.58], [6.13, 4.52, 10.65], [2.07, 4.44, 10.62], [4.07, 9.98, 10.74], [8.17, 1.46, 10.9], [4.15, 1.39, 10.94], [8.19, 10.74, 11.01], [6.38, 2.8, 11.84], [1.81, 2.85, 11.9], [2.43, 0.03, 12.05], [5.75, 0.02, 12.07], [2.3, 5.98, 11.94], [5.98, 5.85, 12.11], [1.86, 9.05, 12.35], [6.35, 9.03, 12.31], [0.0, 1.11, 13.24], [4.1, 10.35, 13.25], [0.0, 10.28, 13.29], [4.1, 1.86, 13.38], [2.05, 7.37, 13.48], [6.14, 7.37, 13.48], [2.05, 1.47, 13.58], [6.14, 1.47, 13.58], [4.1, 7.76, 13.68], [0.0, 4.38, 13.77], [4.1, 4.45, 13.81], [0.0, 7.01, 13.82], [1.79, 3.09, 14.82], [6.41, 3.09, 14.82], [5.75, 5.9, 15.0], [2.44, 5.9, 15.0], [5.96, 0.0, 15.0], [2.23, 0.0, 15.0], [6.41, 8.72, 15.18], [1.79, 8.72, 15.18], [0.0, 4.79, 16.18], [4.1, 7.35, 16.19], [0.0, 7.42, 16.23], [4.1, 4.04, 16.32], [6.14, 10.34, 16.42], [2.05, 10.34, 16.42], [6.14, 4.43, 16.52], [2.05, 4.43, 16.52], [4.1, 9.95, 16.62], [0.0, 1.52, 16.71], [4.1, 1.45, 16.75], [0.0, 10.69, 16.77], [6.41, 2.82, 17.76], [1.79, 2.82, 17.76], [2.44, 0.0, 17.94], [5.75, 0.0, 17.94], [2.23, 5.9, 17.94], [5.96, 5.9, 17.94], [1.79, 8.99, 18.12], [6.41, 8.99, 18.12], [0.0, 1.11, 19.12], [4.1, 10.35, 19.13], [0.0, 10.28, 19.17], [4.1, 1.86, 19.26], [2.05, 7.37, 19.36], [6.14, 7.37, 19.36], [2.05, 1.47, 19.46], [6.14, 1.47, 19.46], [4.1, 7.76, 19.56], [0.0, 4.38, 19.65], [4.1, 4.45, 19.69], [0.0, 7.01, 19.71], [1.79, 3.09, 20.7], [6.41, 3.09, 20.7], [5.75, 5.9, 20.88], [2.44, 5.9, 20.88], [5.96, 0.0, 20.88], [2.23, 0.0, 20.88], [6.41, 8.72, 21.06], [1.79, 8.72, 21.06], [0.0, 4.79, 22.06], [4.1, 7.35, 22.07], [0.0, 7.42, 22.11], [4.1, 4.04, 22.2], [6.14, 10.34, 22.3], [2.05, 10.34, 22.3], [6.14, 4.43, 22.4], [2.05, 4.43, 22.4], [4.1, 9.95, 22.5], [0.01, 1.51, 22.61], [4.12, 1.44, 22.68], [-0.0, 10.69, 22.63], [6.39, 2.8, 23.61], [1.73, 2.88, 23.7], [2.42, 11.81, 23.8], [5.77, 11.79, 23.82], [2.23, 5.96, 23.76], [5.9, 5.82, 23.92], [1.79, 9.04, 24.04], [6.44, 8.98, 23.99], [8.19, 1.12, 24.94], [4.05, 10.39, 24.92], [0.02, 10.31, 24.98], [4.1, 1.79, 25.14], [2.13, 7.33, 25.21], [6.09, 7.38, 25.24], [2.04, 1.56, 25.41], [6.17, 1.5, 25.37], [4.11, 7.88, 25.29], [0.1, 4.23, 25.62], [4.44, 4.41, 25.69], [0.01, 7.08, 25.59], [1.61, 2.98, 26.66], [6.37, 3.18, 26.43], [5.62, 6.06, 26.84], [2.54, 6.05, 26.78], [6.11, 0.04, 26.84], [2.11, 11.77, 26.74], [6.47, 8.72, 27.01], [1.77, 8.71, 27.03], [4.02, 6.97, 28.04], [0.03, 7.42, 27.8], [6.09, 10.37, 28.04], [2.12, 10.39, 28.04], [4.11, 9.94, 28.26], [0.03, 10.01, 28.75], [6.71, 8.28, 48.8], [1.7, 8.57, 48.67], [4.07, 7.04, 48.35], [3.76, 9.25, 48.11], [6.08, 0.76, 47.74], [2.03, 6.74, 47.71], [8.02, 9.71, 48.15], [0.04, 0.45, 47.1], [5.83, 10.58, 47.1], [2.67, 10.84, 46.86], [2.92, 8.16, 46.22], [6.02, 7.64, 45.82], [0.07, 9.37, 45.97], [8.06, 7.09, 45.04], [2.05, 9.76, 45.12], [6.18, 9.71, 45.18], [4.02, 0.53, 45.07], [4.21, 10.05, 44.39], [1.94, 11.72, 44.2], [6.83, 11.43, 44.0], [6.83, 8.54, 43.39], [1.98, 8.79, 43.18], [4.19, 7.07, 42.94], [3.94, 9.41, 42.28], [6.19, 0.91, 42.27], [2.09, 6.8, 42.28], [8.04, 10.09, 42.26], [0.1, 0.64, 41.61], [6.07, 10.73, 41.36], [2.72, 10.96, 41.16], [2.72, 8.01, 40.54], [6.07, 7.78, 40.34], [0.1, 9.49, 40.09], [8.04, 7.14, 39.44], [2.09, 9.75, 39.42], [6.19, 9.76, 39.43], [3.94, 0.56, 39.43], [4.2, 10.02, 38.76], [1.98, 11.74, 38.52], [6.83, 11.49, 38.31], [6.83, 8.54, 37.7], [1.98, 8.79, 37.5], [4.19, 7.07, 37.25], [3.94, 9.41, 36.59], [6.19, 0.91, 36.58], [2.09, 6.8, 36.59], [8.04, 10.09, 36.58], [0.1, 0.64, 35.92], [6.07, 10.73, 35.67], [2.72, 10.96, 35.47], [2.77, 8.07, 34.88], [6.05, 7.89, 34.74], [0.11, 9.52, 34.39], [8.06, 7.13, 33.81], [2.09, 9.74, 33.7], [6.21, 9.75, 33.71], [3.97, 0.57, 33.81], [4.17, 10.06, 33.02], [1.94, 11.78, 32.96], [6.69, 11.62, 32.85], [6.78, 8.59, 31.89], [1.93, 8.74, 31.68], [4.21, 7.22, 31.72], [3.97, 9.54, 30.9], [6.16, 0.94, 31.13], [2.08, 6.68, 31.16], [8.17, 10.32, 30.85], [0.02, 0.79, 30.53], [6.0, 10.91, 30.12], [2.36, 11.02, 30.09], [6.71, 2.38, 48.8], [1.7, 2.67, 48.67], [4.07, 1.14, 48.35], [3.76, 3.34, 48.11], [6.08, 6.67, 47.74], [2.03, 0.84, 47.71], [8.02, 3.8, 48.15], [0.04, 6.35, 47.1], [5.83, 4.68, 47.1], [2.67, 4.94, 46.86], [2.92, 2.26, 46.22], [6.02, 1.74, 45.82], [0.07, 3.47, 45.97], [8.06, 1.18, 45.04], [2.05, 3.86, 45.12], [6.18, 3.81, 45.18], [4.02, 6.43, 45.07], [4.21, 4.15, 44.39], [1.94, 5.82, 44.2], [6.83, 5.52, 44.0], [6.83, 2.64, 43.39], [1.98, 2.89, 43.18], [4.19, 1.17, 42.94], [3.94, 3.51, 42.28], [6.19, 6.81, 42.27], [2.09, 0.89, 42.28], [8.04, 4.19, 42.26], [0.1, 6.54, 41.61], [6.07, 4.82, 41.36], [2.72, 5.06, 41.16], [2.72, 2.11, 40.54], [6.07, 1.87, 40.34], [0.1, 3.59, 40.09], [8.04, 1.23, 39.44], [2.09, 3.85, 39.42], [6.19, 3.86, 39.43], [3.94, 6.46, 39.43], [4.2, 4.12, 38.76], [1.98, 5.84, 38.52], [6.83, 5.59, 38.31], [6.83, 2.64, 37.7], [1.98, 2.89, 37.5], [4.19, 1.17, 37.25], [3.94, 3.51, 36.59], [6.19, 6.81, 36.58], [2.09, 0.89, 36.59], [8.04, 4.19, 36.58], [0.1, 6.54, 35.92], [6.07, 4.82, 35.67], [2.72, 5.06, 35.47], [2.71, 2.15, 34.8], [6.06, 1.95, 34.67], [0.1, 3.61, 34.4], [8.09, 1.26, 33.83], [2.09, 3.89, 33.63], [6.18, 3.86, 33.7], [4.06, 6.5, 33.84], [4.17, 4.15, 32.8], [1.99, 5.93, 33.09], [6.53, 5.79, 33.04], [6.76, 2.89, 31.83], [1.67, 3.1, 31.61], [4.12, 1.23, 31.65], [4.12, 3.83, 30.61], [6.24, 6.7, 31.17], [2.03, 1.04, 31.11], [8.01, 3.9, 30.32], [0.11, 5.96, 30.83], [5.91, 4.94, 30.12], [2.92, 5.34, 29.86]], "largest_force_eV_per_A": 0.076}, "notes_on_the_results": {"warnings": ["PbZrO₃'s bare levels, and so the dipole, are those of its partly filled plane, and may be far from a real surface's. So may the line-up, where the crystals hardly bond.", "The comparison with measurements had no search of the whole zone, and took every spin–orbit shift from r²SCAN, so it doesn't test how the edges of PbZrO₃ and BiInO₃ are found here."]}, "run_times": ["structure search with the learned potential PET-MAD and D3 (280 atoms): 1,498 s on 16 vCPUs (AMD EPYC).", "r²SCAN+rVV10 potentials and edges of a bulk crystal in our DFT code, 2 runs (20 to 40 atoms): 10 to 16 s each on 16 vCPUs (AMD EPYC, Intel Xeon).", "HSE06 band edges of a bulk crystal in our DFT code, 2 runs (20 to 40 atoms): 13 to 50 s each on 60 vCPUs (AMD EPYC).", "r²SCAN+rVV10 relaxation of a slab in our DFT code, 5 runs (140 to 280 atoms): 105 to 2,831 s each on 16 vCPUs (AMD EPYC, Intel Xeon).", "r²SCAN+rVV10 single point of a slab in our DFT code, 2 runs (280 atoms): 309 to 312 s each on 60 vCPUs (AMD EPYC).", "r²SCAN+rVV10 single point of a slab in our DFT code, 3 runs (140 atoms): 99 to 221 s each on 16 vCPUs (AMD EPYC, Intel Xeon).", "HSE06 band edges of PbZrO₃, at listed points and over the zone, in our DFT code (40 atoms): 43 s on 16 vCPUs (AMD EPYC).", "HSE06 band edges of PbZrO₃ over the zone, without and with spin–orbit coupling, each started from r²SCAN, in our DFT code (40 atoms): 4,002 s on 16 vCPUs (Intel Xeon).", "HSE06 band edges of BiInO₃, at listed points and over the zone, in our DFT code (20 atoms): 39 s on 16 vCPUs (Intel Xeon).", "HSE06 band edges of BiInO₃ over the zone, without and with spin–orbit coupling, each started from r²SCAN, in our DFT code (20 atoms): 426 s on 16 vCPUs (Intel Xeon)."]}